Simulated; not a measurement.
{"reaction": "NbCl5 + Al(CH3)3 → Nb(CH3)Cl4 + Al(CH3)2Cl", "what": "Exchange of ligands in the gas: Cl on Nb changes places with CH3 on the Al of Al(CH3)3.", "about": "One reaction of two uncharged molecules in the gas. The first is a precursor for atomic layer or chemical vapour deposition, a fragment of one or the product of its earlier exchanges, and the other a co-reactant, etchant, by-product or radical that it may meet. Such reactions run where doses overlap, and are only analogues of those on a surface. The reaction was listed by rule, so the same pair may react faster in another way, and its molecules may never have been made. Each is taken as a monomer, though some, such as BH3 and many of Al's, dimerise. Formulas show which atoms are joined, and no multiple bonds.", "method": {"program": "PySCF 2.15.1, in Gaussian basis sets with density fitting. Elements beyond Kr have scalar-relativistic core potentials, and lighter ones no relativity.", "search": "The learned potential OrbMol-v2 searched each molecule's shapes, conformers and spins. It sought the path from random guesses with the bonds half made, and by drawing the free molecules together, and followed each saddle down on both sides. Isomers of one complex are taken to interconvert freely.", "structures": "The lowest few forms of each molecule and the lowest path's saddles were relaxed in ωB97X-D3(BJ), in def2-TZVP with def2-SVP on C and H. So were that path's intermediates, and the reactants' complex and the deepest one where the potential binds them by over 34 kJ/mol, in one whole spin. That functional also gave the harmonic vibrations (by finite differences), the dipoles, the Mayer bond orders and the Hirshfeld charges, whose free atoms are spherical, spin-restricted Hartree–Fock ones.", "energies": "Single points on those structures in def2-TZVPD, with no counterpoise correction. ωB97M-V is the main method, and each molecule has the spin that is lowest in it. Open shells are unrestricted, and so is a singlet saddle, pair's complex or molecule with a partly filled d shell, where ωB97X-D3(BJ) finds that lower. Those states were tested for stability only in that functional, from which the others start. The d⁰ molecules of Cr, Ru and Os were tested too, unless a doubt says otherwise, but are taken as open shells only where all four functionals prefer that by 8 kJ/mol or more, since exact exchange favours it. Other singlet molecules are restricted and untested. r²SCAN has no exact exchange, and usually puts barriers too low. Spin–orbit coupling is left out, but for the levels of free O, OH and halogen atoms, which are from separate first-order PBE0 runs in our DFT code.", "CCSD(T)": "On restricted Hartree–Fock orbitals with a frozen core, in def2-TZVPP, plus MP2's change on going to def2-QZVPP. It isn't extrapolated to a complete basis. Transition metals' outer s and p shells, and the d shells of Ga to Br and In to I, are correlated in these valence bases with no counterpoise correction, which overbinds their saddles and complexes (by up to 26 kJ/mol, or 39%, in a few tests in MP2).", "thermal_terms": "Ideal gases at 1 bar, of rigid rotors with unscaled harmonic vibrations, each in one conformer. The entropy of modes under about 100 cm⁻¹ is damped by Grimme's formula. All the methods share these terms.", "rates": "Transition-state theory from the free reactants over each saddle, with Eckart's tunnelling. That is in series with their meeting, as hard spheres 5 Å across, and with the products' parting, by detailed balance with such a meeting (or for a single product, with its falling apart at kT/h). They're forward rates, in the limit of high pressure, with any complex in a steady state. An error of 10 kJ/mol changes one eightfold at 300 °C. The shared entropies' error can be tenfold too, and isn't in the spread."}, "known_errors": ["Against measurements on small molecules, ωB97M-V missed three of our five marks. Its reaction enthalpies are off by 7 kJ/mol on average (8%) in 27 cases with no transition metal, which passed, and by 20 (24%) in 14 with one, which missed. Its 16 rates of abstraction are off threefold on average, which passed. Its 12 other rates are off twentyfold, and their changes between like cases by 106%, which missed. The worst are its only two of transition metals: Ti(NMe2)4 with NH3 is ten million times too slow, for no known reason, and Fe(CO)4 with H2, which changes spin, 20,000 times too fast. Its 20 activation energies are off by 7 kJ/mol (42%), which missed. In that order CCSD(T), which lacks that Ti case, is off by 6%, 16%, elevenfold, eightfold and 21%. Four more cases have no calculated rate. Nearly all the rates are of silanes and germanes, and none is of Mo, W, Ru, Rh or Ir, nor of an exchange between centres, a silylation, an addition to an oxo or a transfer of O.", "In 47 random cases with a rate, most of them small, a separate search from other random starts gave one over ten times higher in 1 (2%), by 300,000 times, and over ten times lower in 2.", "DFT refines only the potential's lowest saddle for a stage, unless that fails. "], "molecules": {"NbCl5": {"spin": "singlet", "reacting_bonds": ["Nb–Cl 2.30 Å, order 1.13"], "charges_e": ["Nb +0.74"], "dipole_D": 0.02, "symmetry_number": 6}, "Al(CH3)3": {"spin": "singlet", "reacting_bonds": ["Al–C 1.96 Å, order 1.05"], "dipole_D": 0.01, "symmetry_number": 6}, "Nb(CH3)Cl4": {"spin": "singlet", "reacting_bonds": ["Nb–C 2.14 Å, order 1.13"], "charges_e": ["Nb +0.75"], "dipole_D": 1.37, "symmetry_number": 2}, "Al(CH3)2Cl": {"spin": "singlet", "reacting_bonds": ["Al–Cl 2.11 Å, order 1.14"], "charges_e": ["Al +0.58"], "dipole_D": 2.18, "symmetry_number": 2}}, "reaction_enthalpy_at_298_K_kJ_mol": {"ωB97M-V": -59.6, "PW6B95-D3(BJ)": -51.4, "PBE0-D3(BJ)": -51.5, "r²SCAN-D4": -47.2, "CCSD(T)": -56.1, "range": "12.4 kJ/mol, 23% of their mean size", "signs": "agree"}, "of_which_zero_point_kJ_mol": 2.8, "reaction_entropy_at_298_K_J_mol_K": 17.5, "ωB97M-V_reaction_free_energy_at_1_bar_kJ_mol": {"100 °C": -66.3, "200 °C": -68.2, "300 °C": -70.1, "400 °C": -72.0}, "paths": [{"whole_spin": "singlet", "tries": 64, "path": "The lowest found. A lower one may exist.", "stages": [{"no_barrier": "On the potential the free reactants can fall together into an intermediate with both the old and the new bonds with no barrier. ωB97X-D3(BJ) single points at 23 places on that approach, from +2 to -107 kJ/mol over those molecules in their lowest spins, show none over 4 kJ/mol, though one between two of them wouldn't show, and that functional and basis tend to bind more than ωB97M-V does."}, {"imaginary_mode_cm-1": "74i", "enthalpy_over_the_free_reactants_at_298_K_kJ_mol": {"ωB97M-V": -72.4, "PW6B95-D3(BJ)": -69.3, "PBE0-D3(BJ)": -62.0, "r²SCAN-D4": -54.1, "range": "18.3 kJ/mol, 28% of their mean size", "signs": "agree"}, "of_which_zero_point_kJ_mol": 8.5, "entropy_at_298_K_J_mol_K": -185.4, "parting": ["Nb–Cl 2.78 Å, order 0.40", "Al–C 2.90 Å, order 0.10"], "forming": ["Nb–C 2.19 Å, order 1.06", "Al–Cl 2.17 Å, order 0.86"], "charge_on_the_first_reactants_atoms_e": -0.08, "structure_Å": "Nb 0.00 0.00 0.00; Cl 1.14 -0.94 1.80; Cl 2.31 -0.46 -1.47; Cl -1.86 0.40 1.20; Cl 1.15 1.98 0.10; Cl -0.98 0.37 -2.04; Al 2.74 -2.42 -0.62; C -0.15 -2.10 -0.61; H -1.19 -2.23 -0.26; H -0.11 -2.29 -1.68; H 0.43 -2.86 -0.05; C 3.95 -2.47 0.89; H 3.55 -3.11 1.69; H 4.91 -2.90 0.57; H 4.13 -1.47 1.31; C 2.40 -3.91 -1.81; H 1.74 -3.66 -2.65; H 3.36 -4.27 -2.23; H 1.96 -4.77 -1.27"}], "lowest_complexes_found": [{"what": "the products' complex", "enthalpy_over_the_free_reactants_at_298_K_kJ_mol": {"ωB97M-V": -130.0, "PW6B95-D3(BJ)": -124.7, "PBE0-D3(BJ)": -118.9, "r²SCAN-D4": -109.1, "range": "20.9 kJ/mol, 17% of their mean size", "signs": "agree"}, "entropy_at_298_K_J_mol_K": -169.7, "parting": ["Nb–Cl 2.60 Å, order 0.59", "Al–C 3.66 Å, order 0.00"], "forming": ["Nb–C 2.15 Å, order 1.13", "Al–Cl 2.28 Å, order 0.61"], "other_bonds_between_the_two": ["Cl–Al 2.31 Å, order 0.57"], "charge_on_the_first_reactants_atoms_e": 0.08}, {"what": "an intermediate with both the old and the new bonds", "enthalpy_over_the_free_reactants_at_298_K_kJ_mol": {"ωB97M-V": -80.9, "PW6B95-D3(BJ)": -85.1, "PBE0-D3(BJ)": -81.2, "r²SCAN-D4": -75.0, "range": "10.1 kJ/mol, 13% of their mean size", "signs": "agree"}, "entropy_at_298_K_J_mol_K": -185.9, "parting": ["Nb–Cl 2.56 Å, order 0.59", "Al–C 2.16 Å, order 0.44"], "forming": ["Nb–C 2.33 Å, order 0.76", "Al–Cl 2.23 Å, order 0.63"], "other_bonds_between_the_two": ["Nb–H 2.30 Å, order 0.13"], "charge_on_the_first_reactants_atoms_e": 0.03}]}], "rates": {"°C": [100, 200, 300, 400], "log10_rate_constant_cm3_per_molecule_and_s": {"ωB97M-V": [-9.5, -9.5, -9.6, -10.0], "PW6B95-D3(BJ)": [-9.5, -9.5, -9.7, -10.2], "PBE0-D3(BJ)": [-9.5, -9.6, -10.1, -10.7], "r²SCAN-D4": [-9.6, -10.0, -10.7, -11.3], "range": [0.1, 0.5, 1.1, 1.3]}, "ωB97M-V_log10_chance_per_collision": [0.0, 0.0, -0.1, -0.6], "ωB97M-V_limited_at_300_°C_by": "the reactants' meeting, so this is only a ceiling, and the need to line up can make the real rate far lower", "ωB97M-V_tunnelling_factor_at_the_highest_saddle": [1.0, 1.0, 1.0, 1.0]}, "doubts": ["Some of these results are doubtful; see the notes after them."], "notes_on_the_results": {"doubts": ["Its highest saddle lies below the free reactants in electronic energy, where transition-state theory overstates the rate."]}, "run_times": ["search over shapes, conformers and spins, with the learned potential OrbMol-v2, 4 runs (6 to 13 atoms): 19 to 28 s each on 4 vCPUs (AMD EPYC).", "ωB97X-D3(BJ) relaxations and vibrations, and single points in four functionals, in PySCF, 2 runs (6 to 9 atoms): 462 to 825 s each on 8 vCPUs (AMD EPYC).", "ωB97X-D3(BJ) relaxations and vibrations, and single points in four functionals, in PySCF, 2 runs (10 to 13 atoms): 141 to 320 s each on 4 vCPUs (AMD EPYC).", "search for a reaction's path, with the learned potential OrbMol-v2 (19 atoms): 635 s on 16 vCPUs (AMD EPYC).", "ωB97X-D3(BJ) single points along a path, in PySCF (19 atoms): 716 s on 16 vCPUs (Intel Xeon).", "ωB97X-D3(BJ) saddle search and vibrations, and single points in four functionals, in PySCF (19 atoms): 1,876 s on 16 vCPUs (AMD EPYC).", "ωB97X-D3(BJ) relaxation of a complex, its vibrations, and single points in four functionals, in PySCF, 2 runs (19 atoms): 2,793 to 3,288 s each on 16 vCPUs (AMD EPYC, Intel Xeon).", "CCSD(T) in a triple-zeta basis, and MP2 in that and a quadruple-zeta one, in PySCF, 2 runs (6 to 9 atoms): 583 to 962 s each on 16 vCPUs (AMD EPYC).", "CCSD(T) in a triple-zeta basis, and MP2 in that and a quadruple-zeta one, in PySCF, 2 runs (10 to 13 atoms): 167 to 398 s each on 8 vCPUs (AMD EPYC)."]}